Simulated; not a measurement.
{"formula": "Dy6CrSi2S14", "space_group": "P1", "property": "orbital make-up of the electronic states", "method": {"name": "r²SCAN, with Löwdin's projections of the states", "program": "our DFT code", "known_error": "In our tests on 61 crystals, our DFT code and VASP agreed within 0.05 eV on a centre and 1 point on a share nine times in ten, but another choice of orbitals often changes a share by 10 to 60% of itself, and typically moves a centre by 0.1 eV, or by 0.3 for an early metal's d and 0.7 for a metal's p."}, "notes": ["Our DFT code projects the states on free atoms' orbitals, made orthogonal by Löwdin's method, and our own script averages over energy, so counts and shares are approximate.", "A shell's centre is the mean energy of the middle 80% of its filled states, over all its element's atoms, and its marks are the means around their 10% and 90% points. Its count includes its share of the bonds, so a formally empty shell has one too.", "Energies are from the valence-band top, and states are counted down to −17 eV. A shell may have gaps between its marks, so its centre is a mean and needn't be a level. Weight in a distant band can pull a mark far out, and the centre too.", "The shares of the highest filled and the lowest empty state are means over any states that are degenerate with them. Those within 0.3 eV can differ, since a flatter band nearby can outweigh that state.", "The rest of the states lies in shells that aren't named, such as most elements' outer s, or in no orbital, as between the atoms. Most metals' empty p shells aren't projected on, so their neighbours' counts and shares take in part of that weight.", "The d shell of Dy is wide enough to take in part of the neighbours' states, so its weight in the filled states can be too high.", "The remaining notes are on the crystal's structure and ground state.", "Dy is calculated as trivalent, with its 4f electrons held in the core, so their moment and levels are left out. Its PAW file is pslibrary's, regenerated with an added f projector that was set by agreement with VASP.", "r²SCAN can choose the wrong magnetic order, or give one to a crystal that really has none."], "caution": "The crystal's structure or ground state is in some doubt; see the notes after the results.", "structure": {"cell": {"a": 5.67, "b": 9.745, "c": 9.84, "alpha": 60.59, "beta": 89.61, "gamma": 89.99}, "sites": [["Dy", "1a", 0, 0, 0], ["Dy", "1a", 0.0014, 0.5146, 0.9041], ["Dy", "1a", 0.4952, 0.7447, 0.546], ["Dy", "1a", 0.496, 0.6438, 0.1338], ["Dy", "1a", 0.4985, 0.2271, 0.6424], ["Dy", "1a", 0.9977, 0.1033, 0.4094], ["Cr", "1a", 0.7809, 0.8728, 0.7694], ["Si", "1a", 0.4149, 0.2038, 0.1046], ["Si", "1a", 0.9078, 0.5402, 0.4394], ["S", "1a", 0.0139, 0.1168, 0.6829], ["S", "1a", 0.0161, 0.7848, 0.616], ["S", "1a", 0.0319, 0.7082, 0.032], ["S", "1a", 0.2655, 0.3524, 0.1841], ["S", "1a", 0.2649, 0.9759, 0.2474], ["S", "1a", 0.2684, 0.2868, 0.8782], ["S", "1a", 0.2776, 0.5372, 0.443], ["S", "1a", 0.5298, 0.0356, 0.5125], ["S", "1a", 0.546, 0.962, 0.9243], ["S", "1a", 0.5469, 0.6301, 0.8644], ["S", "1a", 0.7591, 0.4573, 0.6659], ["S", "1a", 0.7603, 0.3936, 0.3573], ["S", "1a", 0.7597, 0.768, 0.2971], ["S", "1a", 0.7845, 0.2068, 0.1027]], "relaxed_in": "r²SCAN", "starting_structure": "a guess, made by putting other elements into another crystal's structure, and relaxing or resizing it with learned potentials"}, "values": {"filled_shells": {"Dy 5d": {"electrons_per_atom": 1.8, "centre_eV": null, "lower_mark_eV": null, "upper_mark_eV": -2.7}, "Cr 3d": {"electrons_per_atom": 4.8, "centre_eV": -2.43, "lower_mark_eV": -5.3, "upper_mark_eV": -0.6}, "Si 3p": {"electrons_per_atom": 2.2, "centre_eV": null, "lower_mark_eV": null, "upper_mark_eV": -4.5}, "S 3p": {"electrons_per_atom": 4.7, "centre_eV": -4.16, "lower_mark_eV": -6.5, "upper_mark_eV": -2.5}}, "shares_within_0.3_eV_of_the_valence_band_top_percent": {"Cr 3d": 55, "S 3p": 29, "Dy 5d": 9, "the rest": 6}, "shares_within_0.3_eV_of_the_conduction_band_bottom_percent": {"Cr 3d": 36, "Dy 5d": 35, "S 3p": 18, "Si 3p": 1, "the rest": 10}, "shares_of_the_highest_filled_state_percent": {"Cr 3d": 55, "S 3p": 31, "Dy 5d": 9, "the rest": 5}, "shares_of_the_lowest_empty_state_percent": {"Dy 5d": 38, "Cr 3d": 36, "S 3p": 15, "Si 3p": 1, "the rest": 11}}, "ground_state": {"method": "r²SCAN", "program": "our DFT code", "energy_above_hull_meV_per_atom": 0, "magnetic_order_without_4f_moments": "antiferromagnetic"}, "notes_on_the_results": {"notes": ["Part of Dy 5d lies far down, among the s bands, which pull its lower mark down to −13.7 eV, and can pull its centre too, which comes out at −5.36 eV, so neither is given as a value.", "Part of Si 3p lies far down, among the s bands, which pull its lower mark down to −14.5 eV, and can pull its centre too, which comes out at −8.88 eV, so neither is given as a value.", "The remaining notes are on the crystal's structure and ground state.", "The crystal's relaxation began in space group P3 with 23 atoms in the primitive cell, and didn't keep that symmetry.", "Without a U, the gap in r²SCAN of a compound with moments on an open d shell can be several times too narrow."]}, "run_times": {"this_property": ["Our DFT code, r²SCAN single point with density of states (46 atoms, 48 k-points, 245-point k-mesh for the density of states, spin-polarised): 19 min on 16 vCPUs (Intel Xeon)."]}}